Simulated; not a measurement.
{"series": "Adsorption of compounds of Al on amorphous SiO₂ with 2.1 OSiMe₃ and 2.1 OH per nm², beyond DFT", "what_changes": "the ligands", "about": "These values are gathered from the members' own records, and the series may have further members that aren't given here. A pair of members is compared in the methods that have both. The methods disagree on it if two put it in opposite orders, each by more than any stated margin, and it's otherwise too close to tell if one is within that margin. Signs are counted likewise. A percentage is null where the mean size is within the margin. Agreement between methods doesn't show that they're right.", "quantities": [{"quantity": "adsorption energy, in eV", "methods_and_checks": ["Plane-wave PAW DFT, with one adsorbate in a periodic slab's cell. A learned potential proposed the poses, r²SCAN+rVV10 relaxed the best, and the other functionals took its lowest structure, which they relaxed again on metals and left as it was elsewhere, so another form may be lower in them. Each value is for the lowest structure found in which the adsorbate stays whole, counted from the clean slab and the free adsorbate, and is negative for binding. A member that reacted in every start, or in effect in its lowest structure, is missing. Reactions weren't searched for and no barrier was calculated, so a member with no remark on a lower product may be only metastable too. Members can also differ in their cell, as each one's coverage shows, and unlike surfaces in their slab's thickness and in how fully they're ended. The methods beyond DFT are single points on r²SCAN+rVV10's structures. The RPA takes the whole slab and PBEsol's orbitals, and rSE adds renormalised single excitations. A CCSD(T)-corrected value is RPA+rSE's on the slab, or failing that r²SCAN+rVV10's, plus CCSD(T)'s difference from it on a capped cluster."], "members": [{"member": "AlCl3", "note": "0.7 per nm²; Al bonded to the surface's O at 1.85 Å, hydrogen-bonded, reaching below the outermost atoms; counted from a metastable form of the clean slab; counted from the monomer, though its vapour can be largely dimers; in r²SCAN+rVV10 its class is unchecked against measurements; its own record has a doubt; in CCSD(T) its class is unchecked against measurements", "CCSD(T)-corrected": -1.68, "RPA+rSE": -1.66, "RPA": -1.43, "r²SCAN+rVV10": -1.76, "rev-vdW-DF2": -1.47, "RPBE-D3": -1.29, "HSE06-D3": -1.77, "ωB97M-V": -1.81}, {"member": "AlMe2Cl", "note": "0.7 per nm²; Al bonded to the surface's O at 1.95 Å, reaching below the outermost atoms; counted from a metastable form of the clean slab; counted from the monomer, though its vapour can be largely dimers; in r²SCAN+rVV10 its class is unchecked against measurements; its own record has a doubt; in CCSD(T) its class is unchecked against measurements", "CCSD(T)-corrected": -1.32, "RPA+rSE": -1.31, "RPA": -1.16, "r²SCAN+rVV10": -1.36, "rev-vdW-DF2": -1.17, "RPBE-D3": -1.12, "HSE06-D3": -1.4, "ωB97M-V": -1.4}, {"member": "AlMe3", "note": "0.7 per nm²; Al bonded to the surface's O at 2.01 Å, reaching below the outermost atoms; counted from a metastable form of the clean slab; counted from the monomer, though its vapour can be largely dimers; in r²SCAN+rVV10 its class is unchecked against measurements; its own record has a doubt; in CCSD(T) its class is unchecked against measurements", "CCSD(T)-corrected": -1.08, "RPA+rSE": -1.08, "RPA": -0.89, "r²SCAN+rVV10": -1.13, "rev-vdW-DF2": -0.93, "RPBE-D3": -0.88, "HSE06-D3": -1.12, "ωB97M-V": -1.16}], "agreement": {"margin": 0.05, "all methods": {"on_each_member's_sign": {"agree": 3, "disagree": 0}, "on_each_pair's_order": {"agree": 3, "disagree": 0}}, "RPA+rSE against CCSD(T)-corrected": {"on_each_member's_sign": {"agree": 3, "disagree": 0}, "on_each_pair's_order": {"agree": 3, "disagree": 0}, "mean_difference": 0.01, "mean_absolute_difference_as_percent_of_the_mean_size": 0.7, "mean_absolute_difference_in_changes_between_members_as_percent_of_their_mean_size": 3.3}, "RPA against CCSD(T)-corrected": {"on_each_member's_sign": {"agree": 3, "disagree": 0}, "on_each_pair's_order": {"agree": 3, "disagree": 0}, "mean_difference": 0.2, "mean_absolute_difference_as_percent_of_the_mean_size": 14.7, "mean_absolute_difference_in_changes_between_members_as_percent_of_their_mean_size": 15.0}, "r²SCAN+rVV10 against CCSD(T)-corrected": {"on_each_member's_sign": {"agree": 3, "disagree": 0}, "on_each_pair's_order": {"agree": 3, "disagree": 0}, "mean_difference": -0.0567, "mean_absolute_difference_as_percent_of_the_mean_size": 4.2, "mean_absolute_difference_in_changes_between_members_as_percent_of_their_mean_size": 6.7}, "rev-vdW-DF2 against CCSD(T)-corrected": {"on_each_member's_sign": {"agree": 3, "disagree": 0}, "on_each_pair's_order": {"agree": 3, "disagree": 0}, "mean_difference": 0.17, "mean_absolute_difference_as_percent_of_the_mean_size": 12.5, "mean_absolute_difference_in_changes_between_members_as_percent_of_their_mean_size": 10.0}, "RPBE-D3 against CCSD(T)-corrected": {"on_each_member's_sign": {"agree": 3, "disagree": 0}, "on_each_pair's_order": {"agree": 3, "disagree": 0}, "mean_difference": 0.263, "mean_absolute_difference_as_percent_of_the_mean_size": 19.4, "mean_absolute_difference_in_changes_between_members_as_percent_of_their_mean_size": 31.7}, "HSE06-D3 against CCSD(T)-corrected": {"on_each_member's_sign": {"agree": 3, "disagree": 0}, "on_each_pair's_order": {"agree": 3, "disagree": 0}, "mean_difference": -0.07, "mean_absolute_difference_as_percent_of_the_mean_size": 5.1, "mean_absolute_difference_in_changes_between_members_as_percent_of_their_mean_size": 8.3}, "ωB97M-V against CCSD(T)-corrected": {"on_each_member's_sign": {"agree": 3, "disagree": 0}, "on_each_pair's_order": {"agree": 3, "disagree": 0}, "mean_difference": -0.0967, "mean_absolute_difference_as_percent_of_the_mean_size": 7.1, "mean_absolute_difference_in_changes_between_members_as_percent_of_their_mean_size": 8.3}}}]}